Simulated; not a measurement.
{"formula": "KSnH", "space_group": "P2_1/m", "property": "effective masses", "method": {"name": "r²SCAN+rVV10 without spin–orbit coupling or phonons, as the bare bands' conductivity masses, averaged over each edge's carriers at 300 K", "program": "The DFT code and BoltzTraP2 26.3.1", "known_error": "In our tests against HSE06 with spin–orbit coupling, r²SCAN's mean masses were 8% off for the electrons of 12 semiconductors and 13% off for the holes of nine, which were mostly too light."}, "notes": ["The layers lie in the ab plane.", "A carrier's mass is the harmonic mean over directions.", "The distance to the next band is the least at one k-point, among the states within 0.1 eV of the edge.", "Spin–orbit coupling on its heavy atoms can change the masses markedly.", "Coordinates of k are in the reciprocal axes of the conventional cell."], "caution": "The crystal's structure or ground state is in some doubt; see the notes after the results.", "values": {"electron_mass_mₑ": 0.17, "electron_masses_by_direction_mₑ": {"along b": 0.077, "at 13° from the normal to the ab plane": 0.23, "at 13° from a": 3.0}, "electron_mass_within_layers_mₑ": 0.15, "electron_density_of_states_mass_mₑ": 0.36, "effective_density_of_conduction_states_at_300_K_per_cm3": 5.4e+18, "conduction_bottom_at": "zone-boundary point k = (0, 0, 0.5)", "distance_to_the_next_conduction_band_eV": 1.17, "hole_mass_mₑ": 0.63, "hole_masses_by_direction_mₑ": {"at 7° from the normal to the ab plane": 0.25, "along b": 1.5, "at 7° from a": 6.9}, "hole_mass_within_layers_mₑ": 2.3, "hole_density_of_states_mass_mₑ": 1.8, "effective_density_of_valence_states_at_300_K_per_cm3": 6.1e+19, "valence_top_at": "zone-boundary point k = (0, 0, 0.5)", "distance_to_the_next_valence_band_eV": 0.49}, "structure": {"cell": {"a": 5.355, "b": 4.595, "c": 7.095, "beta": 112.5}, "sites": [["K", "2e", 0.1624, 0.25, 0.2858], ["Sn", "2e", 0.4126, 0.25, 0.857], ["H", "2e", 0.0852, 0.25, 0.8759]], "relaxed_in": "r²SCAN+rVV10", "starting_structure": "a guess, made by putting other elements into another crystal's structure, and relaxing or resizing it with learned potentials"}, "ground_state": {"method": "r²SCAN+rVV10", "program": "dft", "energy_above_hull_meV_per_atom": 0, "magnetic_order": "none"}, "notes_on_the_results": {"notes": ["The remaining notes are on the crystal's structure and ground state.", "At its size, the gap in r²SCAN+rVV10 is typically 20 to 40% too narrow, by our tests, and can be under half the real one."]}, "run_times": {"this_property": ["r²SCAN+rVV10 single point with band energies, 2 runs (6 atoms, 150 k-points): 8 s (bands at 1 k-point) and 11 s (bands at 99 k-points) on 4 vCPUs (AMD EPYC).", "r²SCAN+rVV10 single point with band energies, 4 runs (6 atoms, 150 k-points): from 6 s (bands at 258 k-points) to 8 s (bands at 320 k-points) on 16 vCPUs, summing to 28 s.", "BoltzTraP2, band interpolation and Boltzmann transport (6 atoms, 2 bands, 602 irreducible k-points): 7 s on 4 vCPUs (AMD EPYC).", "Together these used 9.2 vCPU-minutes."]}}